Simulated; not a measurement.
{"formula": "La4MnSe7", "space_group": "Cm", "property": "magnetic ground state among collinear orders", "method": {"name": "r²SCAN+rVV10", "program": "dft", "known_error": "On insulators without a U in our tests, it told rightly whether a magnet has a net moment or is an antiferromagnet in 124 of 135, missed measured ordered moments by 0.4 μB on average, and gave an order to 9 of 22 that really have none. Its competing phases and elements may have used any of our builds. Put on one zero, their energies agreed within 0.13 meV per atom in nine of ten, but about one magnetic run in fifty ended in another state."}, "notes": ["The moments are spins alone, and a site's is that within a sphere whose radius is about 0.4 of its atom's shortest bond.", "Without a U, the gap in r²SCAN+rVV10 of a compound with moments on an open d shell can be several times too narrow."], "caution": "Some of these results are doubtful; see the notes after them.", "values": {"magnetic_order": "antiferromagnetic", "kind_of_order_is_decided_in_this_method": true, "net_moment_μB_per_formula_unit": 0.0, "site_moments_μB": {"Mn": [4.43, -4.43]}, "list_of_orders": [{"order": "the ground state's order (spins opposed in all of the Mn–Mn pairs at 4.17 Å, half at 7.12 Å and none at 12.25 Å)", "energy_meV_per_magnetic_atom": -5.5}, {"order": "spins opposed in all of the Mn–Mn pairs at 4.17 Å, half at 7.12 Å and all at 12.25 Å", "energy_meV_per_magnetic_atom": -5.5}, {"order": "spins opposed in none of the Mn–Mn pairs at 4.17 Å, all at 7.12 Å and all at 12.25 Å", "energy_meV_per_magnetic_atom": -1.0}, {"order": "spins opposed in none of the Mn–Mn pairs at 4.17 Å, all at 7.12 Å and none at 12.25 Å", "energy_meV_per_magnetic_atom": -1.0}, {"order": "parallel spins", "energy_meV_per_magnetic_atom": 0}]}, "structure": {"cell": {"a": 13.618, "b": 4.175, "c": 12.253, "beta": 105.72}, "sites": [["La", "2a", 0, 0, 0], ["La", "2a", 0.1083, 0, 0.4507], ["La", "2a", 0.3104, 0, 0.2194], ["La", "2a", 0.6934, 0, 0.8046], ["Mn", "2a", 0.8775, 0, 0.5823], ["Se", "2a", 0.0307, 0, 0.7725], ["Se", "2a", 0.2762, 0, 0.6614], ["Se", "2a", 0.3365, 0, 0.962], ["Se", "2a", 0.4762, 0, 0.5039], ["Se", "2a", 0.6614, 0, 0.0636], ["Se", "2a", 0.7394, 0, 0.3757], ["Se", "2a", 0.9646, 0, 0.2251]], "relaxed_in": "r²SCAN+rVV10", "starting_structure": "a guess, made by putting other elements into another crystal's structure, and relaxing or resizing it with learned potentials"}, "ground_state": {"method": "r²SCAN+rVV10", "program": "dft", "energy_above_hull_meV_per_atom": 69}, "notes_on_the_results": {"notes": ["By their coarse meshes of k-points, the list's energies can be several meV off.", "Spins are opposed in all of the Mn–Mn pairs at 4.17 Å. The spins form alternating (110) layers, 4.0 Å apart.", "This is the lowest state found from six collinear starts. The list's distances and energies, per Mn, are from rougher runs with fewer k-points, on the structure relaxed from parallel spins. With the full k-points, and relaxed only where that promised a gain, this state lies 5.5 meV per Mn below parallel spins. Relaxing this order promised next to no gain, so its structure is the one to which the parallel start relaxed. The list leaves out further states, from 0.0 up."]}}